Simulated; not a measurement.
{"capacitor": "A film of polar (Pca2₁) Hf₀.₅Zr₀.₅O₂ (111), 6 cation planes thick, at the polar bulk's lattice, between Ir(111) electrodes, polarised upwards, with one O vacancy just above cation plane 1 (by its place in the cubic fluorite), on a site that is fourfold in the bulk", "model": "It's a periodic stack at 0 K, which starts as one domain with abrupt, coherent interfaces, though the search may move their outermost anions. One slab of the electrode joins the film's top to the next image's bottom, which shorts the capacitor. The cell's area is 45.3 Å², each plane has 4 of the film's cations, and the electrodes are strained onto it. The alloy is one ordered arrangement, with the same composition in every layer, so its gap can differ from a random alloy's. Unless a change is named, the film starts stoichiometric, with each face ending in a whole plane of O, one for each outermost cation. Its polar axis is at about 55° to its normal. Polarisation is counted from the cubic fluorite's, with every O kept between its two planes of cations.", "method": "Plane-wave PAW DFT in VASP 6.6.1 at 520 eV, with 4 irreducible k-points, Gaussian smearing of 0.15 eV and no spin. For each face the learned potential PET-MAD proposed structures, from a basin-hopping search of the registry and the outermost atoms' places, at one orientation of the electrode. Where it found several low ones, they were ranked by three DFT steps each, in a film of 4 cation planes whose middle was held as in the bulk. The whole stack's atoms and its third cell vector were then relaxed in r²SCAN+rVV10, with PET-MAD proposing the steps. Every other method is a single point on that structure. In that relaxed stack PET-MAD tried 2 anions to take. After three DFT steps its best starts had 0.00 eV and 0.00 eV (from the unrelaxed site) over the one that was relaxed in r²SCAN+rVV10, as a neutral cell. The defect repeats every 45 Å² (2.2×10¹⁴ cm⁻²), with its nearest image 7.1 Å away. A defect can trade electrons with the electrodes, and a charged one is then a sheet of charge, which can cost more than a dilute one would. The O goes to O₂ at 0 K, with no zero-point energy or correction of the molecule's binding. Where atoms took each other's sites, the defect is given where it ended. The emptied site is carried with the cation planes beside it. The bands' shifts are those of the electrostatic potential at the cations. A barrier is the distance from the Fermi level to the film's band edge, extrapolated to its outermost cations along the straight line of the electrostatic potential at its middle's atoms, whose slope is the field. In a polar (001) fluorite that line is fitted with a tail from each face, which falls to 31% a plane, so its field is the one that the middle would have without the faces' distortions. r²SCAN+rVV10's edges are those of a crystal that repeats the film's middle, on a Γ-centred mesh and without spin–orbit coupling. A layer's offset is null where it lacks a fifth or more of the bulk's anions.", "known_errors": "These energies have no measured values to be checked against. Faces of nearly the same energy can have very different barriers, and the search can miss a lower one. Between HfO₂, Hf₀.₅Zr₀.₅O₂ and ZrO₂ on one electrode, beyond the usual shift between those films, 30% of the barriers differed by over 0.25 eV (14% of their mean), and the worst by 2.5 eV, which can reverse the change on switching. So such a difference may come from the face that was found, and not from the film or electrode.", "numerical_checks": "The relaxation took 6 DFT points, and left a largest force of 0.028 eV/Å. A single point with spin ended with no moment over 0.05 µB.", "doubts": ["Some of these results are doubtful; see the notes after them."], "the_film's_bulk": {"lattice": "stress-free", "atoms_in_its_cell": 12, "that_cell's_r²SCAN+rVV10_edges_A": [5.245, 5.035, 5.057], "angles_deg": [90.0, 90.0, 90.0], "gaps_eV": {"r²SCAN+rVV10": 4.59, "PBEsol": 4.03, "LDA": 3.97, "RPBE": 4.14, "TASK": 5.33, "HSE06": 5.75}, "the_polar_phase's_r²SCAN+rVV10_polarisation_across_the_film_uC_per_cm2": 31.9, "its_PBEsol_optical_permittivity": 5.31}, "the_electrodes": {"crystal": "fcc Ir", "face": "Ir(111)", "r²SCAN+rVV10_bulk_a_b_c_A": [3.847, 3.847, 3.847], "principal_strains_to_fit_the_film_percent": [1.8, -0.8], "atomic_planes": 5, "atoms_in_its_first_plane": {"Ir": 7}}, "energy_to_make_it_eV": {"r²SCAN+rVV10": 4.03, "PBEsol": 3.65, "LDA": 4.07, "RPBE": 3.29, "the_methods_agree_in_sign": "yes", "PBEsol_on_a_finer_k-mesh": 3.67}, "without_the_defect": {"outcome": "It stays polar, with 106% of the bulk's polarisation across its middle.", "r²SCAN+rVV10_barriers_at_the_bottom_and_top_eV": {"for_electrons": [2.14, 2.28], "for_holes": [2.43, 2.29]}, "r²SCAN+rVV10_upward_field_MV_per_cm": 1.0}, "r²SCAN+rVV10_surroundings": {"the_emptied_site": {"height_above_the_bottom_cation_plane_A": 1.06, "its_nearest_atoms_before_A": "Zr 2.10; Zr 2.14; Hf 2.22; Hf 2.25; O 2.44; O 2.50; O 2.53; O 2.59", "and_after_A": "O 1.93; O 1.97; Zr 2.25; O 2.28; Hf 2.29; Hf 2.33; O 2.46; Zr 2.63"}, "electrons_that_the_electrode's_own_atoms_gain_at_the_bottom_and_top_by_Bader": [0.81, 0.03], "cation_planes_from_the_bottom": {"height_A": [0.0, 3.09, 6.04, 8.99, 11.94, 14.86], "cations'_offset_above_their_layer's_anions_A": [-0.17, 0.19, 0.18, 0.19, 0.18, 0.25], "that_offset_in_the_bulk_A": [0.17, 0.17, 0.17, 0.17, 0.17, 0.17], "states_at_the_Fermi_level_per_eV_and_cation": [0.069, 0.0034, 0.00018, 0.00021, 0.004, 0.073], "cations'_mean_Bader_charge_e": [2.52, 2.66, 2.67, 2.67, 2.67, 2.55], "that_offset_without_the_defect_A": [0.13, 0.18, 0.18, 0.18, 0.17, 0.24], "the_defect's_shift_of_the_bands_against_the_Fermi_level_eV": [0.03, -0.33, -0.24, -0.15, -0.09, -0.03]}}, "r²SCAN+rVV10_structure": {"formula": "O47Hf12Zr12Ir35", "cell_A": [[-3.486, 6.227, 0.0], [-7.27, 0.0, 0.0], [-2.924, -1.579, 29.127]], "only_these_atoms_are_printed": "those within 4.5 Å of the defect", "the_emptied_site_x_y_z_A": [-8.99, 5.32, 1.06], "atoms_x_y_z_A": "Ir -6.53 0.17 -2.79; Ir -8.00 4.58 -2.66; Ir -3.34 3.72 -2.64; O -1.39 1.36 -0.62; O -8.08 4.75 -0.54; O -3.27 4.13 -0.44; O -5.44 5.11 -0.36; Zr -3.50 0.22 -0.22; Hf -3.47 6.15 -0.17; Zr -5.13 3.02 0.11; O -5.50 0.88 0.21; Hf -8.86 3.13 0.28; O -3.37 2.03 0.79; O -6.96 2.88 1.07; O -0.48 0.25 1.81; O -4.68 3.66 2.17; O -6.82 6.20 2.26; O -9.12 3.43 2.33; Hf -3.50 2.05 2.91; Zr -7.19 2.10 3.00; O -5.42 1.14 3.03; Hf -5.12 5.35 3.19; Zr -8.58 5.32 3.27; O -6.91 4.09 3.69; O -3.19 5.10 4.05; O -8.05 5.82 5.16"}, "notes_on_the_results": {"doubts": ["The polar offset reversed at cation plane 1, so the energy includes that change in the film itself."]}, "run_times": ["r²SCAN+rVV10 relaxation of the film's bulk crystal in VASP (12 atoms): 830 s on 32 vCPUs (AMD EPYC).", "r²SCAN+rVV10, PBEsol, LDA, RPBE, TASK band edges of the film's bulk crystal in VASP (12 atoms): 117 s on 32 vCPUs (AMD EPYC).", "HSE06 band edges of the film's bulk crystal in VASP (12 atoms): 3,415 s on 32 vCPUs (AMD EPYC).", "r²SCAN+rVV10 Berry phases and PBEsol optical permittivity of the film's bulk crystal in VASP (12 atoms): 938 s on 32 vCPUs (AMD EPYC).", "r²SCAN+rVV10 relaxation of an electrode's bulk crystal in VASP (4 atoms): 359 s on 16 vCPUs (AMD EPYC).", "r²SCAN+rVV10 relaxation and single points of a molecule in VASP (2 atoms): 313 s on 16 vCPUs (AMD EPYC).", "search for an interface's structure with the learned potential PET-MAD, 2 runs (71 atoms): 267 to 488 s each on 32 vCPUs (AMD EPYC, Intel Xeon).", "first relaxation of a capacitor with the learned potential PET-MAD, 5 runs (83 to 107 atoms): 11 to 18 s each on 8 vCPUs (AMD EPYC, Intel Xeon).", "r²SCAN+rVV10 relaxation of a capacitor in VASP, with steps from PET-MAD, 8 runs (83 to 107 atoms): 1,174 to 3,254 s each on 32 vCPUs (AMD EPYC, Intel Xeon).", "search for a defect's site with the learned potential PET-MAD (107 atoms): 84 s on 32 vCPUs (Intel Xeon).", "r²SCAN+rVV10 single point of a capacitor in VASP, with Bader charges by critic2, 2 runs (106 to 107 atoms): 960 to 1,269 s each on 32 vCPUs (AMD EPYC).", "PBEsol, LDA, RPBE single points of a capacitor in VASP, 2 runs (106 to 107 atoms): 667 to 894 s each on 32 vCPUs (AMD EPYC).", "PBEsol single point of a capacitor in VASP, 2 runs (106 to 107 atoms): 824 to 950 s each on 32 vCPUs (AMD EPYC).", "r²SCAN+rVV10 single point of a capacitor with spin in VASP, 2 runs (106 to 107 atoms): 1,402 to 1,989 s each on 32 vCPUs (AMD EPYC, Intel Xeon).", "TASK single point of a capacitor in VASP (107 atoms): 919 s on 32 vCPUs (AMD EPYC).", "r²SCAN+rVV10 band edges and Berry phase of a crystal that repeats the film's middle in VASP (12 atoms): 64 s on 32 vCPUs (Intel Xeon)."]}